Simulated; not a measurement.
{"reaction": "Ir(acac)(cod) + SiH2Cl2 → IrH(cod) + SiHCl2OC(CH3)(CHC(CH3)(O))", "what": "Exchange of ligands in the gas: acac on Ir changes places with H on the Si of SiH2Cl2.", "abbreviations": {"acac": "acetylacetonate, C5H7O2", "cod": "1,5-cyclooctadiene, C8H12"}, "about": "One reaction of two uncharged molecules in the gas. The first is a precursor for atomic layer or chemical vapour deposition, a fragment of one or the product of its earlier exchanges, and the other a co-reactant, etchant, by-product or radical that it may meet. Such reactions run where doses overlap, and are only analogues of those on a surface. The reaction was listed by rule, so the same pair may react faster in another way, and its molecules may never have been made. Each is taken as a monomer, though some, such as BH3 and many of Al's, dimerise. Formulas show which atoms are joined, and no multiple bonds.", "method": {"program": "PySCF 2.15.1, in Gaussian basis sets with density fitting. Elements beyond Kr have scalar-relativistic core potentials, and lighter ones no relativity.", "search": "The learned potential OrbMol-v2 searched each molecule's shapes, conformers and spins. It sought the path from random guesses with the bonds half made, and by drawing the free molecules together, and followed each saddle down on both sides. Isomers of one complex are taken to interconvert freely.", "structures": "The lowest few forms of each molecule and the lowest path's saddles were relaxed in ωB97X-D3(BJ), in def2-TZVP with def2-SVP on C and H. So were that path's intermediates, and the reactants' complex and the deepest one where the potential binds them by over 34 kJ/mol, in one whole spin. That functional also gave the harmonic vibrations (by finite differences), the dipoles, the Mayer bond orders and the Hirshfeld charges, whose free atoms are spherical, spin-restricted Hartree–Fock ones.", "energies": "Single points on those structures in def2-TZVPD, with no counterpoise correction. ωB97M-V is the main method, and each molecule has the spin that is lowest in it. Open shells are unrestricted, and so is a singlet saddle, pair's complex or molecule with a partly filled d shell, where ωB97X-D3(BJ) finds that lower. Those states were tested for stability only in that functional, from which the others start. The d⁰ molecules of Cr, Ru and Os were tested too, unless a doubt says otherwise, but are taken as open shells only where all four functionals prefer that by 8 kJ/mol or more, since exact exchange favours it. Other singlet molecules are restricted and untested. r²SCAN has no exact exchange, and usually puts barriers too low. Spin–orbit coupling is left out, but for the levels of free O, OH and halogen atoms, which are from separate first-order PBE0 runs in our DFT code.", "thermal_terms": "Ideal gases at 1 bar, of rigid rotors with unscaled harmonic vibrations, each in one conformer. The entropy of modes under about 100 cm⁻¹ is damped by Grimme's formula. All the methods share these terms."}, "known_errors": ["Against measurements on small molecules, ωB97M-V missed three of our five marks. Its reaction enthalpies are off by 7 kJ/mol on average (8%) in 27 cases with no transition metal, which passed, and by 20 (24%) in 14 with one, which missed. Its 16 rates of abstraction are off threefold on average, which passed. Its 12 other rates are off twentyfold, and their changes between like cases by 106%, which missed. The worst are its only two of transition metals: Ti(NMe2)4 with NH3 is ten million times too slow, for no known reason, and Fe(CO)4 with H2, which changes spin, 20,000 times too fast. Its 20 activation energies are off by 7 kJ/mol (42%), which missed. In that order CCSD(T), which lacks that Ti case, is off by 6%, 16%, elevenfold, eightfold and 21%. Four more cases have no calculated rate. Nearly all the rates are of silanes and germanes, and none is of Mo, W, Ru, Rh or Ir, nor of an exchange between centres, a silylation, an addition to an oxo or a transfer of O.", "In 47 random cases with a rate, most of them small, a separate search from other random starts gave one over ten times higher in 1 (2%), by 300,000 times, and over ten times lower in 2.", "DFT refines only the potential's lowest saddle for a stage, unless that fails. "], "molecules": {"Ir(acac)(cod)": {"spin": "singlet", "reacting_bonds": ["Ir–O 2.06 Å, order 0.44; summed over that group's 2 donor atoms, 0.87"], "charges_e": ["Ir +0.20"], "dipole_D": 1.87, "symmetry_number": 2}, "SiH2Cl2": {"spin": "singlet", "reacting_bonds": ["Si–H 1.47 Å, order 0.94"], "charges_e": ["Si +0.35"], "dipole_D": 1.23, "symmetry_number": 2}, "IrH(cod)": {"spin": "singlet", "reacting_bonds": ["Ir–H 1.64 Å, order 0.91"], "charges_e": ["Ir +0.16"], "dipole_D": 2.11, "symmetry_number": 1}, "SiHCl2OC(CH3)(CHC(CH3)(O))": {"spin": "singlet", "reacting_bonds": ["Si–O 1.72 Å, order 0.91; summed over that group's 2 donor atoms, 1.53"], "charges_e": ["Si +0.37"], "dipole_D": 7.46, "symmetry_number": 1}}, "reaction_enthalpy_at_298_K_kJ_mol": {"ωB97M-V": 118.9, "PW6B95-D3(BJ)": 114.9, "PBE0-D3(BJ)": 119.0, "r²SCAN-D4": 124.1, "range": "9.2 kJ/mol, 8% of their mean size", "signs": "agree"}, "of_which_zero_point_kJ_mol": -1.8, "reaction_entropy_at_298_K_J_mol_K": 23.5, "ωB97M-V_reaction_free_energy_at_1_bar_kJ_mol": {"100 °C": 109.9, "200 °C": 107.0, "300 °C": 104.1, "400 °C": 101.1}, "paths": [{"whole_spin": "singlet", "tries": 328, "path": "The lowest found, which DFT didn't confirm whole, so it has no rate. A lower one may exist.", "another_search": "Those tries were in two searches, of which the other found no path.", "stages": [{"saddle_between": "an intermediate that of the reacting bonds has only the old Ir–O and the new Ir–H and the products' complex, by descents in DFT", "imaginary_mode_cm-1": "40i", "enthalpy_over_the_free_reactants_at_298_K_kJ_mol": {"ωB97M-V": 39.8, "PW6B95-D3(BJ)": 34.5, "PBE0-D3(BJ)": 33.3, "r²SCAN-D4": 36.6, "range": "6.5 kJ/mol, 18% of their mean size", "signs": "agree"}, "of_which_zero_point_kJ_mol": 5.9, "entropy_at_298_K_J_mol_K": -193.2, "parting": ["Ir–O 2.10 Å, order 0.32; summed over that group's 2 donor atoms, 0.41", "Si–H 1.58 Å, order 0.67"], "forming": ["Ir–H 1.75 Å, order 0.32", "Si–O 1.91 Å, order 0.59; summed over that group's 2 donor atoms, 0.63"], "other_bonds_between_the_two": ["Ir–Si 2.69 Å, order 0.20"], "charge_on_the_first_reactants_atoms_e": 0.25, "structure_Å": "Ir 0.00 0.00 0.00; C -4.15 -1.50 0.36; H -4.87 -0.78 0.79; H -4.68 -2.21 -0.29; H -3.69 -2.04 1.20; C -3.08 -0.74 -0.37; O -2.43 0.11 0.38; C -2.85 -0.92 -1.72; H -3.57 -1.54 -2.27; C -1.77 -0.38 -2.47; C -1.84 -0.37 -3.97; H -2.14 0.65 -4.28; H -0.86 -0.58 -4.40; H -2.59 -1.07 -4.35; O -0.71 0.11 -1.98; C 0.19 -0.70 1.95; H -0.67 -0.33 2.53; C 1.24 0.22 1.71; H 1.12 1.23 2.12; C 2.69 -0.20 1.48; H 3.36 0.54 1.94; H 2.89 -1.15 2.01; C 3.00 -0.33 -0.02; H 3.82 -1.04 -0.21; H 3.33 0.65 -0.41; C 1.76 -0.72 -0.80; H 1.79 -0.44 -1.86; C 0.90 -1.83 -0.48; H 0.38 -2.30 -1.32; C 1.12 -2.73 0.74; H 2.20 -2.81 0.96; H 0.79 -3.75 0.50; C 0.35 -2.21 1.96; H -0.67 -2.64 1.95; H 0.82 -2.54 2.91; Cl -0.92 3.58 -0.93; Si -1.92 1.88 -0.11; H -0.54 1.55 0.60; H -2.81 1.74 -1.27; Cl -2.89 2.71 1.51"}], "lowest_complexes_found": [{"what": "an intermediate that of the reacting bonds has only the old Ir–O and the new Ir–H", "enthalpy_over_the_free_reactants_at_298_K_kJ_mol": {"ωB97M-V": -81.1, "PW6B95-D3(BJ)": -68.2, "PBE0-D3(BJ)": -74.5, "r²SCAN-D4": -77.4, "range": "12.9 kJ/mol, 17% of their mean size", "signs": "agree"}, "entropy_at_298_K_J_mol_K": -178.7, "parting": ["Ir–O 2.07 Å, order 0.44; summed over that group's 2 donor atoms, 0.79", "Si–H 2.56 Å, order 0.08"], "forming": ["Ir–H 1.57 Å, order 0.85", "Si–O 3.06 Å, order 0.00"], "other_bonds_between_the_two": ["Ir–Si 2.31 Å, order 0.88"], "charge_on_the_first_reactants_atoms_e": 0.21}]}], "doubts": ["Some of these results are doubtful; see the notes after them."], "notes_on_the_results": {"doubts": ["In DFT the singlet path stops at an intermediate, and the rest of the way wasn't followed, so a higher saddle may have been missed."]}, "run_times": ["search over shapes, conformers and spins, with the learned potential OrbMol-v2 (35 atoms): 185 s on 16 vCPUs (AMD EPYC).", "ωB97X-D3(BJ) relaxations and vibrations, and single points in four functionals, in PySCF (35 atoms): 6,619 s on 16 vCPUs (AMD EPYC).", "search over shapes, conformers and spins, with the learned potential OrbMol-v2, 3 runs (5 to 22 atoms): 13 to 120 s each on 4 vCPUs (AMD EPYC, Intel Xeon).", "ωB97X-D3(BJ) relaxations and vibrations, and single points in four functionals, in PySCF (5 atoms): 66 s on 4 vCPUs (AMD EPYC).", "ωB97X-D3(BJ) relaxations and vibrations, and single points in four functionals, in PySCF, 2 runs (18 to 22 atoms): 1,110 to 1,686 s each on 8 vCPUs (AMD EPYC).", "search for a reaction's path, with the learned potential OrbMol-v2, 2 runs (40 atoms): 1,735 to 4,263 s each on 16 vCPUs (Intel Xeon).", "ωB97X-D3(BJ) relaxation of a complex, its vibrations, and single points in four functionals, in PySCF, 2 runs (40 atoms): 8,741 to 9,041 s each on 32 vCPUs (AMD EPYC).", "a saddle search in PySCF, with no result as it passed its time limit: 60,004 s on 32 vCPUs (AMD EPYC).", "ωB97X-D3(BJ) saddle search and vibrations, and single points in four functionals, in PySCF (40 atoms): 42,407 s on 60 vCPUs (Intel Xeon)."]}